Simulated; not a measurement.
{"formula": "Ba8Bi5Se", "space_group": "I-4", "property": "orbital make-up of the electronic states", "method": {"name": "r²SCAN+rVV10, with Löwdin's projections of the states", "program": "our DFT code", "known_error": "In our tests on 61 crystals, our DFT code and VASP agreed within 0.05 eV on a centre and 1 point on a share nine times in ten, but another choice of orbitals often changes a share by 10 to 60% of itself, and typically moves a centre by 0.1 eV, or by 0.3 for an early metal's d and 0.7 for a metal's p."}, "notes": ["Our DFT code projects the states on free atoms' orbitals, made orthogonal by Löwdin's method, and our own script averages over energy, so counts and shares are approximate.", "A shell's centre is the mean energy of the middle 80% of its filled states, over all its element's atoms, and its marks are the means around their 10% and 90% points. Its count includes its share of the bonds, so a formally empty shell has one too.", "Energies are from the Fermi level, and states are counted down to −17 eV. A shell may have gaps between its marks, so its centre is a mean and needn't be a level. Weight in a distant band can pull a mark far out, and the centre too.", "Densities of states are of both spins, and are converged to about 5%, except beside narrow peaks and in dips. Those at the Fermi level are averaged over about 0.1 eV, so beside a steep edge they take in its tail.", "The rest of the states lies in shells that aren't named, such as most elements' outer s, or in no orbital, as between the atoms. Most metals' empty p shells aren't projected on, so their neighbours' counts and shares take in part of that weight.", "The empty d shell of Ba is projected on for the shares, and not for the counts.", "The d shell of Ba is wide enough to take in part of the neighbours' states, so its weight at the Fermi level can be too high.", "These states are calculated without spin–orbit coupling, which would split Ba 5p, Bi 6p and Se 4p."], "caution": "The crystal's structure or ground state is in some doubt; see the notes after the results.", "values": {"filled_shells": {"Ba 5p": {"electrons_per_atom": 6.0, "centre_eV": -13.44, "lower_mark_eV": -13.8, "upper_mark_eV": -13.2}, "Bi 6s": {"electrons_per_atom": 1.8, "centre_eV": -9.35, "lower_mark_eV": -9.9, "upper_mark_eV": -9.2}, "Bi 6p": {"electrons_per_atom": 4.8, "centre_eV": -0.81, "lower_mark_eV": -1.7, "upper_mark_eV": -0.2}, "Se 4p": {"electrons_per_atom": 5.4, "centre_eV": -2.41, "lower_mark_eV": -2.5, "upper_mark_eV": -1.6}}, "states_at_the_fermi_level_per_eV_per_atom": 0.64, "mean_states_per_eV_per_atom_in_ranges_from_the_fermi_level": {"−1.5 to 0 eV": 1.2, "−0.3 to 0 eV": 1.12, "0 to 0.3 eV": 0.24, "0 to 1.5 eV": 0.05}, "shares_at_the_fermi_level_percent": {"Bi 6p": 72, "Ba 5d": 23, "Se 4p": 1, "the rest": 4}, "states_at_the_fermi_level_per_eV_per_atom_of_its_element": {"Ba 5d": 0.26, "Bi 6s": 0.005, "Bi 6p": 1.28, "Se 4p": 0.058}}, "structure": {"cell": {"a": 10.472, "c": 10.525}, "sites": [["Ba", "8g", 0.0693, 0.1869, 0.2998], ["Ba", "8g", 0.0732, 0.3236, 0.9468], ["Bi", "2a", 0, 0, 0], ["Bi", "8g", 0.1251, 0.2498, 0.6239], ["Se", "2c", 0, 0.5, 0.25]], "relaxed_in": "r²SCAN+rVV10", "starting_structure": "a guess, made by putting other elements into another crystal's structure, and relaxing or resizing it with learned potentials"}, "ground_state": {"method": "r²SCAN+rVV10", "program": "our DFT code", "energy_above_hull_meV_per_atom": 9, "magnetic_order": "none"}, "notes_on_the_results": {"notes": ["Within 1.5 eV of the Fermi level the density of states, per eV and atom and averaged over about 0.1 eV, is highest (1.66) at −0.65 eV. It stays above half of that from −1.28 to −0.03 eV. Unaveraged, it is under 0.002, as in a gap or a very light band, from about +0.33 to +1.43 eV.", "The remaining notes are on the crystal's structure and ground state.", "The ground state's Fermi level lies about 0.3 eV below a gap of about 1.1 eV, with 1 hole between them for every 14 atoms.", "Spin–orbit coupling takes the ground state's density of states at the Fermi level from 0.64 to 0.33 per eV per atom. So large a change may come from a sharp peak, and is then unreliable."]}, "run_times": {"this_property": ["Our DFT code, r²SCAN+rVV10 single point with density of states, 2 runs (14 atoms, 5×5×5 k-mesh, 9×9×9 k-mesh for the density of states): 1.9 min each on 16 vCPUs (AMD EPYC).", "Of these, the runs added for the analysis of the shells (methods run: r²SCAN+rVV10) used 30 vCPU-minutes.", "Of these, the runs added for the analysis of the Fermi level (methods run: r²SCAN+rVV10) used 31 vCPU-minutes.", "A calculation may also rest on runs that weren't added for it."]}}